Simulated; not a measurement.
{"capacitor": "A film of polar (Pca2₁) HfO₂ (111), 6 cation planes thick, at the polar bulk's lattice, between Ru(0001) electrodes, polarised upwards, with one O vacancy in the outermost layer at the bottom face", "model": "It's a periodic stack at 0 K, which starts as one domain with abrupt, coherent interfaces, though the search may move their outermost anions. One slab of the electrode joins the film's top to the next image's bottom, which shorts the capacitor. The cell's area is 44.9 Å², each plane has 4 of the film's cations, and the electrodes are strained onto it. Unless a change is named, the film starts stoichiometric, with each face ending in a whole plane of O, one for each outermost cation. Its polar axis is at about 55° to its normal. Polarisation is counted from the cubic fluorite's, with every O kept between its two planes of cations.", "method": "Plane-wave PAW DFT in VASP 6.6.1 at 520 eV, with 4 irreducible k-points, Gaussian smearing of 0.15 eV and no spin. For each face the learned potential PET-MAD proposed structures, from a basin-hopping search of the registry and the outermost atoms' places, at one orientation of the electrode. Where it found several low ones, they were ranked by three DFT steps each, in a film of 4 cation planes whose middle was held as in the bulk. The whole stack's atoms and its third cell vector were then relaxed in r²SCAN+rVV10, with PET-MAD proposing the steps. Every other method is a single point on that structure. In that relaxed stack PET-MAD tried 8 anions to take. After three DFT steps its best starts had 0.00 eV, 0.09 eV, 1.80 eV (from the unrelaxed site) and 0.00 eV over the one that was relaxed in r²SCAN+rVV10, as a neutral cell. The defect repeats every 45 Å² (2.2×10¹⁴ cm⁻²), with its nearest image 7.1 Å away. A defect can trade electrons with the electrodes, and a charged one is then a sheet of charge, which can cost more than a dilute one would. The O goes to O₂ at 0 K, with no zero-point energy or correction of the molecule's binding. Where atoms took each other's sites, the defect is given where it ended. The emptied site is carried with the cation planes beside it. The bands' shifts are those of the electrostatic potential at the cations. A barrier is the distance from the Fermi level to the film's band edge, extrapolated to its outermost cations along the straight line of the electrostatic potential at its middle's atoms, whose slope is the field. In a polar (001) fluorite that line is fitted with a tail from each face, which falls to 31% a plane, so its field is the one that the middle would have without the faces' distortions. r²SCAN+rVV10's edges are those of a crystal that repeats the film's middle, on a Γ-centred mesh and without spin–orbit coupling. A layer's offset is null where it lacks a fifth or more of the bulk's anions. The outermost layer has the O on both sides of the outermost cations.", "known_errors": "These energies have no measured values to be checked against. Faces of nearly the same energy can have very different barriers, and the search can miss a lower one. Between HfO₂, Hf₀.₅Zr₀.₅O₂ and ZrO₂ on one electrode, beyond the usual shift between those films, 30% of the barriers differed by over 0.25 eV (14% of their mean), and the worst by 2.5 eV, which can reverse the change on switching. So such a difference may come from the face that was found, and not from the film or electrode.", "numerical_checks": "The relaxation took 4 DFT points, and left a largest force of 0.026 eV/Å. A single point with spin, repeated with a tighter tolerance as it hadn't settled, ended with no moment over 0.05 µB.", "the_film's_bulk": {"lattice": "stress-free", "atoms_in_its_cell": 12, "that_cell's_r²SCAN+rVV10_edges_A": [5.221, 5.012, 5.035], "angles_deg": [90.0, 90.0, 90.0], "gaps_eV": {"r²SCAN+rVV10": 4.95, "PBEsol": 4.36, "LDA": 4.28, "RPBE": 4.54, "TASK": 5.82, "HSE06": 6.12}, "the_polar_phase's_r²SCAN+rVV10_polarisation_across_the_film_uC_per_cm2": 32.0, "its_PBEsol_optical_permittivity": 5.09}, "the_electrodes": {"crystal": "hcp Ru", "face": "Ru(0001)", "r²SCAN+rVV10_bulk_a_b_c_A": [2.699, 2.699, 4.255], "principal_strains_to_fit_the_film_percent": [2.1, -0.5], "atomic_planes": 6, "atoms_in_its_first_plane": {"Ru": 7}}, "energy_to_make_it_eV": {"r²SCAN+rVV10": 3.88, "PBEsol": 3.53, "LDA": 3.93, "RPBE": 3.19, "the_methods_agree_in_sign": "yes", "PBEsol_on_a_finer_k-mesh": 3.52}, "without_the_defect": {"outcome": "It stays polar, with 108% of the bulk's polarisation across its middle.", "r²SCAN+rVV10_barriers_at_the_bottom_and_top_eV": {"for_electrons": [2.12, 2.32], "for_holes": [2.83, 2.62]}, "r²SCAN+rVV10_upward_field_MV_per_cm": 1.4}, "r²SCAN+rVV10_surroundings": {"the_emptied_site": {"height_above_the_bottom_cation_plane_A": -0.98, "its_nearest_atoms_before_A": "Ru 1.98; Hf 2.03; Hf 2.04; O 2.46; O 2.57; O 2.66; O 2.75; O 2.89", "and_after_A": "Ru 1.72; Hf 2.03; Hf 2.11; O 2.24; O 2.54; O 2.55; O 2.82; O 2.96"}, "electrons_that_the_electrode's_own_atoms_gain_at_the_bottom_and_top_by_Bader": [0.87, 0.01], "cation_planes_from_the_bottom": {"height_A": [0.0, 2.95, 5.89, 8.82, 11.76, 14.68], "cations'_offset_above_their_layer's_anions_A": [0.14, 0.18, 0.18, 0.18, 0.18, 0.23], "that_offset_in_the_bulk_A": [0.17, 0.17, 0.17, 0.17, 0.17, 0.17], "states_at_the_Fermi_level_per_eV_and_cation": [0.13, 0.007, 0.00032, 0.00035, 0.0065, 0.14], "cations'_mean_Bader_charge_e": [2.49, 2.66, 2.66, 2.66, 2.66, 2.51], "that_offset_without_the_defect_A": [0.16, 0.18, 0.18, 0.18, 0.18, 0.23], "the_defect's_shift_of_the_bands_against_the_Fermi_level_eV": [-0.04, -0.14, -0.11, -0.07, -0.03, -0.01]}}, "r²SCAN+rVV10_structure": {"formula": "O47Hf24Ru42", "cell_A": [[-3.471, 6.199, 0.0], [-7.237, 0.0, 0.0], [1.137, -1.349, 30.652]], "only_these_atoms_are_printed": "those within 4.5 Å of the defect", "the_emptied_site_x_y_z_A": [-7.8, 4.41, -0.98], "atoms_x_y_z_A": "Ru -8.32 6.19 -4.79; Ru -6.31 4.43 -4.76; Ru -8.93 3.55 -4.75; Ru -5.86 2.96 -2.78; Ru -3.81 1.15 -2.77; Ru -6.30 0.37 -2.75; Ru -1.17 2.02 -2.73; Ru -3.25 3.84 -2.69; Ru -7.84 4.69 -2.68; Ru -5.35 5.57 -2.67; O -1.12 1.51 -0.73; O -5.65 1.13 -0.62; O -3.34 4.10 -0.60; O -5.49 5.25 -0.30; Hf -3.49 6.10 -0.09; Hf -3.79 0.04 -0.08; Hf -5.17 3.13 -0.01; Hf -8.91 3.17 0.18; O -3.46 1.94 0.56; O -8.82 5.26 0.82; O -6.96 3.01 0.97; O -4.58 3.69 1.98; O -6.76 6.18 2.13; O -1.85 3.18 2.29; Hf -8.59 5.24 2.98"}, "run_times": ["r²SCAN+rVV10 relaxation of the film's bulk crystal in VASP (12 atoms): 676 s on 32 vCPUs (AMD EPYC).", "r²SCAN+rVV10, PBEsol, LDA, RPBE, TASK band edges of the film's bulk crystal in VASP (12 atoms): 71 s on 32 vCPUs (AMD EPYC).", "HSE06 band edges of the film's bulk crystal in VASP (12 atoms): 1,942 s on 32 vCPUs (AMD EPYC).", "r²SCAN+rVV10 Berry phases and PBEsol optical permittivity of the film's bulk crystal in VASP (12 atoms): 841 s on 32 vCPUs (AMD EPYC).", "r²SCAN+rVV10 relaxation of an electrode's bulk crystal in VASP (2 atoms): 217 s on 16 vCPUs (AMD EPYC).", "r²SCAN+rVV10 relaxation and single points of a molecule in VASP (2 atoms): 313 s on 16 vCPUs (AMD EPYC).", "search for an interface's structure with the learned potential PET-MAD, 2 runs (78 atoms): 423 to 440 s each on 32 vCPUs (AMD EPYC).", "first relaxation of a capacitor with the learned potential PET-MAD, 5 runs (90 to 114 atoms): 12 to 22 s each on 8 vCPUs (AMD EPYC, Intel Xeon).", "r²SCAN+rVV10 relaxation of a capacitor in VASP, with steps from PET-MAD, 9 runs (90 to 114 atoms): 1,089 to 3,926 s each on 32 vCPUs (AMD EPYC, Intel Xeon).", "search for a defect's site with the learned potential PET-MAD, 2 runs (114 atoms): 83 to 119 s each on 32 vCPUs (AMD EPYC).", "r²SCAN+rVV10 single point of a capacitor in VASP, with Bader charges by critic2, 2 runs (113 to 114 atoms): 979 to 981 s each on 32 vCPUs (AMD EPYC, Intel Xeon).", "PBEsol, LDA, RPBE single points of a capacitor in VASP, 2 runs (113 to 114 atoms): 890 to 1,247 s each on 32 vCPUs (AMD EPYC).", "PBEsol single point of a capacitor in VASP, 2 runs (113 to 114 atoms): 763 to 1,226 s each on 32 vCPUs (AMD EPYC, Intel Xeon).", "r²SCAN+rVV10 single point of a capacitor with spin in VASP, 2 runs (113 to 114 atoms): 2,528 to 2,853 s each on 32 vCPUs (Intel Xeon).", "tighter r²SCAN+rVV10 single point of a capacitor with spin in VASP (113 atoms): 3,652 s on 32 vCPUs (AMD EPYC).", "TASK single point of a capacitor in VASP (114 atoms): 1,049 s on 32 vCPUs (AMD EPYC).", "r²SCAN+rVV10 band edges and Berry phase of a crystal that repeats the film's middle in VASP (12 atoms): 80 s on 32 vCPUs (Intel Xeon)."]}